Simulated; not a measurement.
{"series": "Adsorption of the methylaluminium chlorides on Si(111), with one H on each top Si atom, beyond DFT", "what_changes": "the number of Cl", "about": "These values are gathered from the members' own records, and the series may have further members that aren't given here. A pair of members is compared in the methods that have both. The methods disagree on it if two put it in opposite orders, each by more than any stated margin, and it's otherwise too close to tell if one is within that margin. Signs are counted likewise. A percentage is null where the mean size is within the margin. Agreement between methods doesn't show that they're right.", "quantities": [{"quantity": "adsorption energy, in eV", "methods_and_checks": ["Plane-wave PAW DFT, with one adsorbate in a periodic slab's cell. A learned potential proposed the poses, r²SCAN+rVV10 relaxed the best, and the other functionals took its lowest structure, which they relaxed again on metals and left as it was elsewhere, so another form may be lower in them. Each value is for the lowest structure found in which the adsorbate stays whole, counted from the clean slab and the free adsorbate, and is negative for binding. A member that reacted in every start, or in effect in its lowest structure, is missing. Reactions weren't searched for and no barrier was calculated, so a member with no remark on a lower product may be only metastable too. Members can also differ in their cell, as each one's coverage shows, and unlike surfaces in their slab's thickness and in how fully they're ended. The methods beyond DFT are single points on r²SCAN+rVV10's structures. The RPA takes the whole slab and PBEsol's orbitals, and rSE adds renormalised single excitations. A CCSD(T)-corrected value is RPA+rSE's on the slab, or failing that r²SCAN+rVV10's, plus CCSD(T)'s difference from it on a capped cluster."], "members": [{"member": "AlMe3", "note": "0.9 per nm²; Al partly bonded to the surface's H at 2.08 Å; counted from the monomer, though its vapour can be largely dimers; in r²SCAN+rVV10 its class is unchecked against measurements; in CCSD(T) its class is unchecked against measurements", "CCSD(T)-corrected": -0.38, "RPA+rSE": -0.41, "RPA": -0.3, "r²SCAN+rVV10": -0.4, "rev-vdW-DF2": -0.42, "RPBE-D3": -0.41, "HSE06-D3": -0.55, "ωB97M-V": -0.45}, {"member": "AlMe2Cl", "note": "0.9 per nm²; Al partly bonded to the surface's H at 2.01 Å; counted from the monomer, though its vapour can be largely dimers; in r²SCAN+rVV10 its class is unchecked against measurements; in CCSD(T) its class is unchecked against measurements", "CCSD(T)-corrected": -0.42, "RPA+rSE": -0.45, "RPA": -0.33, "r²SCAN+rVV10": -0.44, "rev-vdW-DF2": -0.46, "RPBE-D3": -0.45, "HSE06-D3": -0.61, "ωB97M-V": -0.48}, {"member": "AlCl3", "note": "0.9 per nm²; Al partly bonded to the surface's H at 1.83 Å; counted from the monomer, though its vapour can be largely dimers; in r²SCAN+rVV10 its class is unchecked against measurements; in CCSD(T) its class is unchecked against measurements", "CCSD(T)-corrected": -0.6, "RPA+rSE": -0.62, "RPA": -0.5, "r²SCAN+rVV10": -0.62, "rev-vdW-DF2": -0.62, "RPBE-D3": -0.61, "HSE06-D3": -0.82, "ωB97M-V": -0.64}], "agreement": {"margin": 0.05, "all methods": {"on_each_member's_sign": {"agree": 3, "disagree": 0}, "on_each_pair's_order": {"agree": 2, "disagree": 0, "too_close_to_tell": 1}}, "RPA+rSE against CCSD(T)-corrected": {"on_each_member's_sign": {"agree": 3, "disagree": 0}, "on_each_pair's_order": {"agree": 2, "disagree": 0, "too_close_to_tell": 1}, "mean_difference": -0.0267, "mean_absolute_difference_as_percent_of_the_mean_size": 5.7, "mean_absolute_difference_in_changes_between_members_as_percent_of_their_mean_size": 4.5}, "RPA against CCSD(T)-corrected": {"on_each_member's_sign": {"agree": 3, "disagree": 0}, "on_each_pair's_order": {"agree": 2, "disagree": 0, "too_close_to_tell": 1}, "mean_difference": 0.09, "mean_absolute_difference_as_percent_of_the_mean_size": 19.3, "mean_absolute_difference_in_changes_between_members_as_percent_of_their_mean_size": 9.1}, "r²SCAN+rVV10 against CCSD(T)-corrected": {"on_each_member's_sign": {"agree": 3, "disagree": 0}, "on_each_pair's_order": {"agree": 2, "disagree": 0, "too_close_to_tell": 1}, "mean_difference": -0.02, "mean_absolute_difference_as_percent_of_the_mean_size": 4.3, "mean_absolute_difference_in_changes_between_members_as_percent_of_their_mean_size": 0.0}, "rev-vdW-DF2 against CCSD(T)-corrected": {"on_each_member's_sign": {"agree": 3, "disagree": 0}, "on_each_pair's_order": {"agree": 2, "disagree": 0, "too_close_to_tell": 1}, "mean_difference": -0.0333, "mean_absolute_difference_as_percent_of_the_mean_size": 7.1, "mean_absolute_difference_in_changes_between_members_as_percent_of_their_mean_size": 9.1}, "RPBE-D3 against CCSD(T)-corrected": {"on_each_member's_sign": {"agree": 3, "disagree": 0}, "on_each_pair's_order": {"agree": 2, "disagree": 0, "too_close_to_tell": 1}, "mean_difference": -0.0233, "mean_absolute_difference_as_percent_of_the_mean_size": 5.0, "mean_absolute_difference_in_changes_between_members_as_percent_of_their_mean_size": 9.1}, "HSE06-D3 against CCSD(T)-corrected": {"on_each_member's_sign": {"agree": 3, "disagree": 0}, "on_each_pair's_order": {"agree": 2, "disagree": 0, "too_close_to_tell": 1}, "mean_difference": -0.193, "mean_absolute_difference_as_percent_of_the_mean_size": 41.4, "mean_absolute_difference_in_changes_between_members_as_percent_of_their_mean_size": 22.7}, "ωB97M-V against CCSD(T)-corrected": {"on_each_member's_sign": {"agree": 3, "disagree": 0}, "on_each_pair's_order": {"agree": 2, "disagree": 0, "too_close_to_tell": 1}, "mean_difference": -0.0567, "mean_absolute_difference_as_percent_of_the_mean_size": 12.1, "mean_absolute_difference_in_changes_between_members_as_percent_of_their_mean_size": 13.6}}}]}